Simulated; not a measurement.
{"formula": "Na4AgAt5", "space_group": "R-3m", "property": "Bader charges", "method": {"name": "r²SCAN+rVV10, with Bader's analysis of the density", "program": "our DFT code", "known_error": "In our tests on over 100 crystals, our DFT code's and VASP's mean charges of an element differed by 0.01 e in the median, and by about 0.3 e at most, in perchlorates, where our DFT code's match a calculation with all the electrons."}, "notes": ["Sites are numbered by element in the order of the structure's list, and are given only where an element's atoms differ by 0.05 e or more.", "A Bader charge is not an oxidation state: in a salt it's usually smaller, and in an alloy it also counts how the atoms share the space.", "Our own script averages the atoms' charges, and gives any maximum of the density on a bond between two like atoms of a non-metal or metalloid to those atoms.", "The values leave out spin–orbit coupling.", "The remaining notes are on the crystal's structure and ground state.", "Nearly all the compounds of At from which the hull is built are copies of like elements' compounds, so a missing competing phase is likelier than usual.", "Spin–orbit coupling, left out unless a result names it, is strong in At. In our r²SCAN tests it raised four astatides' formation energies by 0.2 eV per At atom, lowered KAtF₄'s by as much, and narrowed the astatides' gaps by up to 0.9 eV.", "The gap in r²SCAN+rVV10 is typically 20 to 30% too narrow, by our tests.", "With spin–orbit coupling a gap in r²SCAN+rVV10 is usually too narrow, so it needn't be nearer the real one than the gap without."], "structure": {"cell": {"a": 4.601, "c": 56.437}, "sites": [["Na", "6c", 0, 0, 0.2007], ["Na", "6c", 0, 0, 0.3979], ["Ag", "3a", 0, 0, 0], ["At", "3b", 0, 0, 0.5], ["At", "6c", 0, 0, 0.0985], ["At", "6c", 0, 0, 0.3033]], "relaxed_in": "r²SCAN+rVV10", "starting_structure": "a guess, made by putting other elements into another crystal's structure, with its cell estimated from like compounds, by learned potentials and a fit to DFT's volumes"}, "values": {"mean_charges_e": {"Na": 0.86, "Ag": 0.34, "At": -0.75}, "charges_of_unlike_sites_e": {"At1": -0.86, "At2": -0.86, "At3": -0.59}, "mean_basin_volumes_Å3": {"Na": 10.4, "Ag": 22.6, "At": 56.1}}, "ground_state": {"method": "r²SCAN+rVV10", "program": "our DFT code", "energy_above_hull_meV_per_atom": 17, "magnetic_order": "none"}, "run_times": {"this_property": ["Our DFT code, r²SCAN+rVV10 single point with Bader charges (10 atoms, 128 k-points): 40 s on 4 vCPUs (Intel Xeon)."]}}